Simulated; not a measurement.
{"formula": "Ba2MgAs2", "space_group": "Ibam", "property": "infrared spectrum", "method": {"name": "r²SCAN+rVV10, from the harmonic vibrations at Γ and the Born charges, with the response to a field in r²SCAN", "program": "dft", "known_error": "In our tests of r²SCAN on 200 measured infrared and Raman lines of 41 crystals, half of the frequencies were within 1.6% and nine in ten within 7%, soft ones worst, but no intensity was compared with a measurement."}, "notes": ["By symmetry, the optical modes are 4Ag + 5B1g + 3B2g + 3B3g, seen in Raman spectra alone; 2B1u + 4B2u + 4B3u, seen in infrared spectra alone; and 2Au, seen in neither.", "Only a few kinds of bond are examined in naming a mode's motion, so it may also stretch others.", "The lines are at their harmonic, transverse frequencies. Stability away from Γ wasn't calculated. Intensities are areas, averaged over directions and for a mole of the formula as it's written. A relative one has the largest as 100, and is null where symmetry forbids the line. Brackets give the direction of the field that is absorbed. Only the main shares of the kinetic energy are given."], "caution": "Some of these results are doubtful; see the notes after them.", "structure": {"cell": {"a": 7.138, "b": 13.41, "c": 6.622}, "sites": [["Ba", "8j", 0.1762, 0.3569, 0], ["Mg", "4a", 0, 0, 0.25], ["As", "8j", 0.2111, 0.1094, 0]], "relaxed_in": "r²SCAN+rVV10", "starting_structure": "a guess, made by putting other elements into another crystal's structure, and relaxing or resizing it with learned potentials"}, "values": {"infrared_active_lines": 10, "strongest_line_cm-1": 243, "its_intensity_km_per_mol": 328, "total_intensity_km_per_mol": 1509, "highest_polar_longitudinal_frequency_cm-1": 291, "lines": [{"frequency_cm-1": 64, "symmetry": "B3u (∥ a)", "relative_intensity": 0, "raman_active": false, "kinetic_energy": "Ba 90%"}, {"frequency_cm-1": 65, "symmetry": "B3g", "relative_intensity": null, "raman_active": true, "kinetic_energy": "Ba 98%"}, {"frequency_cm-1": 72, "symmetry": "B1g", "relative_intensity": null, "raman_active": true, "kinetic_energy": "Ba 66%, As 34%"}, {"frequency_cm-1": 76, "symmetry": "B2u (∥ b)", "relative_intensity": 7, "raman_active": false, "kinetic_energy": "Ba 90%"}, {"frequency_cm-1": 77, "symmetry": "Ag", "relative_intensity": null, "raman_active": true, "kinetic_energy": "Ba 98%"}, {"frequency_cm-1": 79, "symmetry": "B1g", "relative_intensity": null, "raman_active": true, "kinetic_energy": "Ba 96%"}, {"frequency_cm-1": 80, "symmetry": "Au", "relative_intensity": null, "raman_active": false, "kinetic_energy": "Ba 99%"}, {"frequency_cm-1": 86, "symmetry": "B1u (∥ c)", "relative_intensity": 94, "raman_active": false, "kinetic_energy": "As 56%, Ba 39%"}, {"frequency_cm-1": 89, "symmetry": "B2g", "relative_intensity": null, "raman_active": true, "kinetic_energy": "Ba 98%"}, {"frequency_cm-1": 90, "symmetry": "Ag", "relative_intensity": null, "raman_active": true, "kinetic_energy": "Ba 72%, As 28%"}, {"frequency_cm-1": 92, "symmetry": "B1g", "relative_intensity": null, "raman_active": true, "kinetic_energy": "As 66%, Ba 32%"}, {"frequency_cm-1": 95, "symmetry": "B3u (∥ a)", "relative_intensity": 80, "raman_active": false, "kinetic_energy": "As 67%, Ba 32%"}, {"frequency_cm-1": 104, "symmetry": "B2u (∥ b)", "relative_intensity": 22, "raman_active": false, "kinetic_energy": "As 87%"}, {"frequency_cm-1": 112, "symmetry": "Ag", "relative_intensity": null, "raman_active": true, "kinetic_energy": "As 70%, Ba 30%"}, {"frequency_cm-1": 116, "symmetry": "B2g", "relative_intensity": null, "raman_active": true, "kinetic_energy": "As 91%"}, {"frequency_cm-1": 117, "symmetry": "B3g", "relative_intensity": null, "raman_active": true, "kinetic_energy": "As 94%"}, {"frequency_cm-1": 125, "symmetry": "B2u (∥ b)", "relative_intensity": 55, "raman_active": false, "kinetic_energy": "As 61%, Ba 34%"}, {"frequency_cm-1": 141, "symmetry": "B3u (∥ a)", "relative_intensity": 16, "raman_active": false, "kinetic_energy": "As 84%"}, {"frequency_cm-1": 147, "symmetry": "Au", "relative_intensity": null, "raman_active": false, "kinetic_energy": "As 99%"}, {"frequency_cm-1": 150, "symmetry": "B1g", "relative_intensity": null, "raman_active": true, "kinetic_energy": "As 91%"}, {"frequency_cm-1": 173, "symmetry": "Ag", "relative_intensity": null, "raman_active": true, "kinetic_energy": "As 99%"}, {"frequency_cm-1": 230, "symmetry": "B2g", "relative_intensity": null, "raman_active": true, "kinetic_energy": "Mg 89%", "motion": "stretches Mg–As"}, {"frequency_cm-1": 243, "symmetry": "B1u (∥ c)", "relative_intensity": 100, "raman_active": false, "kinetic_energy": "Mg 89%", "motion": "stretches Mg–As"}, {"frequency_cm-1": 251, "symmetry": "B3g", "relative_intensity": null, "raman_active": true, "kinetic_energy": "Mg 93%", "motion": "stretches Mg–As"}, {"frequency_cm-1": 266, "symmetry": "B2u (∥ b)", "relative_intensity": 41, "raman_active": false, "kinetic_energy": "Mg 85%", "motion": "stretches Mg–As"}, {"frequency_cm-1": 278, "symmetry": "B3u (∥ a)", "relative_intensity": 45, "raman_active": false, "kinetic_energy": "Mg 89%", "motion": "stretches Mg–As"}, {"frequency_cm-1": 302, "symmetry": "B1g", "relative_intensity": null, "raman_active": true, "kinetic_energy": "Mg 94%", "motion": "stretches Mg–As"}]}, "ground_state": {"method": "r²SCAN+rVV10", "program": "dft", "energy_above_hull_meV_per_atom": 0, "magnetic_order": "none"}, "notes_on_the_results": {"notes": ["The second strongest line, at 86 cm⁻¹, is 94% as strong as the strongest, so a small error could make them change places.", "The Born charges, as means over directions and each element's atoms, are 2.59 for Ba, 1.58 for Mg and −3.38 for As. A line's dipole needn't follow from the mean Born charges, since their principal values run from 1.16 to 2.05 for Mg.", "The remaining notes are on the crystal's structure and ground state.", "At its size, the gap in r²SCAN+rVV10 is typically 20 to 40% too narrow, by our tests, and can be under half the real one."]}, "run_times": {"this_property": ["r²SCAN+rVV10 finite-difference Γ-point phonons with their ground state (10 atoms, 75 k-points): 2.0 min on 16 vCPUs (Intel Xeon).", "r²SCAN DFPT permittivity and Born charges with their ground state (10 atoms, 75 k-points, 7×7×7 k-mesh for the density and further k-points of its own for the field's response): 66 s on 16 vCPUs (AMD EPYC).", "Together these used 50 vCPU-minutes."]}}